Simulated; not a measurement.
{"property": "energy of slip along a plane", "host": "CaF2", "host_structure": "fluorite-type", "slip": "slip by 1/2[1 -1 0] on (1 1 0)", "series": ["The slip by 1/2[1 -1 0] on (1 1 0) in fluorite-type crystals", "Slip in fluorite-type CaF2"], "definition": "It's the generalised stacking-fault energy: the excess over the perfect crystal, for each unit of area, as the crystal above a plane slips on that below. Its highest value is the unstable fault energy, and isn't a dislocation's Peierls barrier. On the straight path the atoms and the cell relax only along the normal. Its second half mirrors its first. On the free path they also relax sideways, at right angles to the vector. No atom relaxes along the vector, and the plane keeps its smallest cell, so a lower route may exist. Where the plane has unlike gaps between its layers of atoms, the curve is for one of them, which the structure shows.", "method": "r²SCAN, with plane waves and PAW, in a leaning periodic cell of 33 atoms with no vacuum, and one slip plane in its 21 Å. The learned potential PET-MAD mapped 143 shifts, up to 1.4 Å to either side of the straight path. Its lowest route gave the free path's starts. The plane waves faded out smoothly about a cutoff of 570 eV, with Gaussian smearing of 0.05 eV, and energies are taken to zero width. It was relaxed on 7×5×1 (generalised) k-points, and its energy is on 12×9×1 (generalised). The DFT code's search for lower electronic states ran on each final structure, and included magnetic ones. HSE06, PBEsol and LDA repeated the highest points as single points on r²SCAN's structures, at 510, 510 and 510 eV. The structures were scaled by 0.997 for PBEsol and 0.979 for LDA, which brings the pure host to that functional's own volume. HSE06 took the coarser mesh, and its energies add r²SCAN's change from that to the finer one. There is no spin–orbit coupling, and no vibration or temperature. Neighbours are listed out to 2.87 Å, or to 1.22 times the nearest one's distance if that is more.", "known_errors": "The energy of slip hasn't been checked against measurements. Cells half as long again moved six curves' tops by 0.3% on average. A search on a wider grid, with about four times the points, found no lower unbroken path for any of 20 curves drawn at random.", "geometry_r2SCAN": {"vector_in_the_printed_cells_ang": [3.846, 0.0, 0.0], "its_length_ang": 3.846, "gap_between_the_atomic_planes_ang": 1.923}, "straight_path": {"highest_energy_mJ_per_m2": {"r2SCAN": 1472, "HSE06": 1320, "PBEsol": 1328, "LDA": 1581}, "agreement": "The methods agree on the sign. They span 261, or 18% of their mean size.", "its_share_of_the_vector": 0.5, "steepest_slope_r2SCAN_GPa": 16.19, "curve_r2SCAN": {"share_of_the_vector": [0.071, 0.143, 0.214, 0.286, 0.357, 0.429, 0.5], "energy_mJ_per_m2": [119, 452, 887, 1223, 1390, 1456, 1472], "restoring_stress_GPa": [8.54, 15.05, 15.19, 8.88, 3.8, 1.29, 0.0], "expansion_along_the_normal_ang": [0.01, 0.07, 0.23, 0.55, 0.91, 1.2, 1.31], "gap_on_the_mesh_eV": [8.05, 7.7, 7.22, 6.8, 6.48, 6.32, 6.28], "shortest_distance_across_the_plane_ang": ["F–Ca 2.39", "F–F 2.46", "F–F 2.47", "F–F 2.64", "F–F 2.89", "F–F 3.11", "F–F 3.21"]}, "at_the_highest_point_r2SCAN": {"on_the_coarser_mesh_mJ_per_m2": 1472, "nearest_inequivalent_atoms": [{"element": "Ca", "height_ang": -1.83, "neighbours_ang": "2 F at 2.256, 4 F at 2.360", "bader_charge_e": 1.7}, {"element": "F", "height_ang": -1.68, "neighbours_ang": "1 Ca at 2.309, 2 Ca at 2.360, 2 F at 2.719, 2 F at 2.737", "bader_charge_e": -0.85}, {"element": "F", "height_ang": 1.53, "neighbours_ang": "1 Ca at 2.309, 2 Ca at 2.360, 2 F at 2.719, 2 F at 2.737", "bader_charge_e": -0.85}, {"element": "Ca", "height_ang": 1.68, "neighbours_ang": "2 F at 2.256, 4 F at 2.360", "bader_charge_e": 1.7}, {"element": "Ca", "height_ang": 3.4, "neighbours_ang": "2 F at 2.309, 4 F at 2.356, 2 F at 2.404", "bader_charge_e": 1.69}, {"element": "F", "height_ang": 3.48, "neighbours_ang": "1 Ca at 2.256, 2 Ca at 2.356, 1 Ca at 2.365, 2 F at 2.704, 2 F at 2.719, 2 F at 2.737", "bader_charge_e": -0.84}], "cell_ang": [[3.846, 0.0, 0.0], [0.0, 5.439, 0.0], [0.0, -2.719, 22.461]], "atoms_ang": ["Ca 1.923 2.719 0.243", "F 0.000 4.079 0.248", "F 0.000 1.360 0.248", "Ca 0.000 0.000 2.180", "F 1.923 1.360 2.166", "F 1.923 4.079 2.166", "Ca 1.923 2.719 4.067", "F 0.000 4.079 4.101", "F 0.000 1.360 4.101", "Ca 0.000 0.000 6.083", "F 1.923 1.360 6.002", "F 1.923 4.079 6.002", "Ca 1.923 2.719 7.801", "F 0.000 4.079 7.949", "F 0.000 1.360 7.949", "Ca 1.923 0.000 11.308", "F 0.000 1.360 11.160", "F 0.000 -1.360 11.160", "Ca 0.000 2.719 13.026", "F 1.923 -1.360 13.107", "F 1.923 1.360 13.107", "Ca 1.923 0.000 15.042", "F 0.000 1.360 15.008", "F 0.000 -1.360 15.008", "Ca 0.000 2.719 16.929", "F 1.923 -1.360 16.943", "F 1.923 1.360 16.943", "Ca 1.923 0.000 18.866", "F 0.000 1.360 18.861", "F 0.000 -1.360 18.861", "Ca 0.000 2.719 20.785", "F 1.923 -1.360 20.785", "F 1.923 1.360 20.785"]}}, "free_path": {"highest_energy_mJ_per_m2": {"r2SCAN": 1433, "HSE06": 1273, "PBEsol": 1283, "LDA": 1550}, "agreement": "The methods agree on the sign. They span 277, or 20% of their mean size.", "its_share_of_the_vector": 0.5, "curve_r2SCAN": {"share_of_the_vector": [0.071, 0.143, 0.214, 0.286, 0.357, 0.429, 0.5, 0.571, 0.643, 0.714, 0.786, 0.857, 0.929], "energy_mJ_per_m2": [119, 452, 857, 1183, 1363, 1420, 1433, 1420, 1363, 1183, 857, 452, 119], "restoring_stress_GPa": [8.53, 15.04, 13.0, 10.07, 3.38, 1.07, 0.0, -1.07, -3.38, -10.07, -13.0, -15.04, -8.53], "expansion_along_the_normal_ang": [0.01, 0.07, 0.25, 0.46, 0.95, 1.28, 1.41, 1.28, 0.95, 0.46, 0.25, 0.07, 0.01], "move_to_the_side_ang": [0.0, 0.01, 0.53, 0.64, 0.11, 0.11, 0.01, 0.11, 0.11, 0.64, 0.53, 0.01, 0.0], "gap_on_the_mesh_eV": [8.07, 7.7, 7.34, 6.95, 6.47, 6.31, 6.26, 6.31, 6.47, 6.95, 7.34, 7.7, 8.07], "shortest_distance_across_the_plane_ang": ["Ca–F 2.38", "F–F 2.46", "F–Ca 2.47", "F–F 2.54", "F–F 2.92", "F–F 3.19", "F–F 3.33", "F–F 3.19", "F–F 2.92", "F–F 2.54", "F–Ca 2.47", "F–F 2.46", "Ca–F 2.38"]}, "at_the_highest_point_r2SCAN": {"on_the_coarser_mesh_mJ_per_m2": 1433, "nearest_inequivalent_atoms": [{"element": "Ca", "height_ang": -1.89, "neighbours_ang": "2 F at 2.252, 4 F at 2.327", "bader_charge_e": 1.69}, {"element": "F", "height_ang": -1.74, "neighbours_ang": "2 Ca at 2.327, 1 Ca at 2.332, 1 F at 2.607, 2 F at 2.734, 1 F at 2.832", "bader_charge_e": -0.85}, {"element": "F", "height_ang": 1.59, "neighbours_ang": "3 Ca at 2.328, 1 F at 2.607, 2 F at 2.731, 1 F at 2.832", "bader_charge_e": -0.85}, {"element": "F", "height_ang": 1.59, "neighbours_ang": "3 Ca at 2.329, 1 F at 2.607, 2 F at 2.734, 1 F at 2.832", "bader_charge_e": -0.85}, {"element": "Ca", "height_ang": 1.74, "neighbours_ang": "2 F at 2.253, 4 F at 2.328", "bader_charge_e": 1.69}, {"element": "Ca", "height_ang": 3.44, "neighbours_ang": "2 F at 2.330, 4 F at 2.355, 2 F at 2.406", "bader_charge_e": 1.69}], "cell_ang": [[3.846, 0.0, 0.0], [0.0, 5.439, 0.0], [0.0, -2.706, 22.557]], "atoms_ang": ["Ca 1.923 2.713 0.197", "F 0.000 4.073 0.203", "F 0.000 1.354 0.203", "Ca 0.000 -0.006 2.135", "F 1.923 1.353 2.120", "F 1.923 4.074 2.120", "Ca 1.923 2.714 4.020", "F 0.000 4.074 4.056", "F 0.000 1.354 4.056", "Ca 0.000 -0.005 6.041", "F 1.923 1.350 5.950", "F 1.923 4.077 5.951", "Ca 1.923 2.714 7.744", "F 0.000 4.017 7.894", "F 0.000 1.410 7.890", "Ca 1.923 0.006 11.370", "F 0.000 1.310 11.225", "F 0.000 -1.297 11.220", "Ca 0.000 2.726 13.073", "F 1.923 -1.356 13.163", "F 1.923 1.371 13.164", "Ca 1.923 0.008 15.094", "F 0.000 1.367 15.059", "F 0.000 -1.353 15.058", "Ca 0.000 2.727 16.979", "F 1.923 -1.353 16.994", "F 1.923 1.368 16.994", "Ca 1.923 0.008 18.917", "F 0.000 1.368 18.912", "F 0.000 -1.352 18.911", "Ca 0.000 2.727 20.836", "F 1.923 -1.352 20.836", "F 1.923 1.367 20.836"]}}, "perfect_crystal_r2SCAN": {"space_group": "Fm-3m (225)", "unstrained_cell_to_which_the_indices_refer": {"a_ang": 5.438, "b_ang": 5.438, "c_ang": 5.438, "alpha": 90.0, "beta": 90.0, "gamma": 90.0}, "bulk_modulus_at_fixed_shape_and_sites_GPa": 89, "unstrained_gap_eV": 8.03, "atoms": [{"element": "Ca", "neighbours_ang": "8 F at 2.355", "bader_charge_e": 1.69}, {"element": "F", "neighbours_ang": "4 Ca at 2.355, 6 F at 2.719", "bader_charge_e": -0.85}]}, "run_times": ["r²SCAN relaxation of the perfect crystal, in the DFT code (3 atoms): 9 s on 8 vCPUs (AMD EPYC).", "a search of paths of slip on the learned potential PET-MAD (21 atoms): 63 s on 16 vCPUs (AMD EPYC).", "r²SCAN single points of the perfect crystal, in the DFT code (33 atoms): 350 s on 8 vCPUs (Intel Xeon).", "r²SCAN relaxations and single points along a slip, in the DFT code, 20 runs (33 atoms): 96 to 414 s each on 16 vCPUs (AMD EPYC, AMD EPYC 9755, Intel Xeon, Intel Xeon 6975P-C).", "HSE06 single points on r²SCAN's structures, in the DFT code (33 atoms): 470 s on 16 vCPUs (AMD EPYC).", "PBEsol search for the perfect crystal's volume, in the DFT code (3 atoms): 5 s on 8 vCPUs (Intel Xeon).", "PBEsol single points on r²SCAN's structures, in the DFT code (33 atoms): 88 s on 16 vCPUs (AMD EPYC).", "LDA search for the perfect crystal's volume, in the DFT code (3 atoms): 4 s on 8 vCPUs (Intel Xeon).", "LDA single points on r²SCAN's structures, in the DFT code (33 atoms): 206 s on 16 vCPUs (Intel Xeon)."]}